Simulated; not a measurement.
{"material": "P4₂/nmc HfO₂(001) on P4₂/mnm MnF₂(100)", "family": "junctions of semiconductors and insulators", "design": {"substrate": "MnF2", "film": "HfO2 P4_2/nmc", "fit": 1}, "method": "One abrupt interface between two stoichiometric slabs in vacuum, at 0 K, with the film strained to the substrate. Indices are on the axes of each space group's standard setting. Each crystal was relaxed beforehand in r²SCAN+rVV10 in VASP. The learned potential PET-MAD ranked its faces and endings, and with D3 chose the arrangement, and but for magnetic metals and some other magnets set the film's thinning and inner displacements and each slab's far face, which DFT holds as they are. r²SCAN+rVV10 in our DFT code (PAW, 480 eV, dipole correction) relaxed up to 6 Å on each side of the interface, and the same atoms of each slab alone, for up to three pairs of endings. The values are those of the pair with the highest work of separation less the cost of its two cuts, which is the potential's less what the bare slabs gain in DFT. Band edges are those of the unstrained bulk crystals in HSE06, plus any spin–orbit shift from r²SCAN in VASP, lined up by the atoms' potentials in each slab's middle, and followed to the interface along any field there.", "check_against_measurements": {"summary": "The valence offsets were compared with published measurements on 103 pairs, whatever face was measured, and the conduction offsets on 40, many of them derived from measured gaps. They were 0.91 and 0.93 eV off (root mean square). Half of the valence offsets were within 0.38 eV, but 19 missed by over 1 eV, and the worst by 3.9 eV. Sorted afterwards, those with a face that is said to be made neutral by a partly filled plane, or with a warning of a field, did no better than predicting no change, and those with a gap of over 6 eV were about 1.2 eV off. The work and the dipole are unchecked. About a fifth of the library was added after this comparison: most of its magnets, ordered alloys and semimetals, every crystal of over 24 atoms, and those with Pr, Nd or a noble gas.", "properties": {"valence offset": {"bar": "missed, with a mean error in a change of 0.92 eV, against a bar of 0.35 and 1.76 for predicting no change", "least_change_taken_as_resolved": "0.95 eV"}, "conduction offset": {"bar": "missed, with a mean error in a change of 0.70 eV, against a bar of 0.35 and 1.42 for predicting no change", "least_change_taken_as_resolved": "0.95 eV"}}}, "warnings": ["HSE06 can miss a magnet's gap by over 1 eV. It makes those of iron(III)'s and chromium(III)'s oxides too wide, and those of manganese(II)'s compounds too narrow.", "Nothing tests how far the two crystals would react in time, or whether this interface could be grown. Other faces, endings or oxygen contents can give very different values."], "caution": "Some of these results are doubtful; see the notes after them.", "substrate": {"formula": "MnF2", "space_group": "P4_2/mnm", "lattice_lengths_A": [4.835, 4.835, 3.29], "face": "(100)", "cells_in_the_ending": 1, "outer_planes_before_relaxing": "F, Mn at 0.9 Å, F at 1.9 Å, F at 2.4 Å", "on_the_relaxed_bare_face": "each element's outermost atom lies at a depth of 0.0 Å for F and 0.9 Å for Mn", "space_group_note": "The group is that without the spins. The cell was relaxed in a magnetic order of lower symmetry.", "hse06_gap_eV": 4.82, "r2scan_rvv10_gap_without_spin_orbit_coupling_eV": 2.88, "spin_orbit_coupling_included": false, "bare_ionisation_energy_eV": 7.56, "bare_electron_affinity_eV": 2.74}, "film": {"formula": "HfO2", "space_group": "P4_2/nmc", "lattice_lengths_A": [3.564, 3.564, 5.152], "face": "(001)", "cells_in_the_ending": 1, "outer_planes_before_relaxing": "O, Hf at 1.0 Å, O at 2.1 Å, O at 2.6 Å", "on_the_relaxed_bare_face": "each element's outermost atom lies at a depth of 0.0 Å for O and 1.0 Å for Hf", "note": "The lattice lengths are the unstrained crystal's, and the bare levels the strained film's.", "hse06_gap_eV": 6.3, "r2scan_rvv10_gap_without_spin_orbit_coupling_eV": 5.16, "spin_orbit_coupling_included": true, "bare_ionisation_energy_eV": 9.12, "bare_electron_affinity_eV": 2.82}, "fit": "4 cells of HfO₂(001) on 3 of MnF₂(100), with [110] along [010], in 47.7 Å² and 156 atoms; the film is strained by −2.1% and −4.1% in the plane and +1.8% along its normal", "values": {"valence_offset_eV": -0.45, "conduction_offset_eV": 1.04, "work_of_separation_J_per_m2": 1.55, "shortest_distance_across_A": 2.0, "interface_dipole_eV": 1.11, "alignment": "straddling (type I), with the lower conduction edge in MnF₂ and the higher valence edge in MnF₂"}, "standard_errors": {}, "definitions": {"valence_offset_eV": "The film's valence edge less the substrate's.", "conduction_offset_eV": "The film's conduction edge less the substrate's.", "work_of_separation_J_per_m2": "The energy to part the interface into two relaxed slabs, with the film still strained.", "shortest_distance_across_A": "The shortest distance between an atom of the substrate and one of the film.", "interface_dipole_eV": "How far joining raises the film's levels against the substrate's, from where a common vacuum level puts them."}, "search": ["the learned potential PET-MAD, with D3's dispersion, relaxed 32 placings, and has a work of separation of 0.55 J/m² for this one", "MnF₂ ends, before relaxing and in one cell of its face, in F, Mn at 0.9 Å, F at 1.9 Å, F at 2.4 Å", "HfO₂ ends, before relaxing and in one cell of its face, in O, Hf at 1.0 Å, O at 2.1 Å, O at 2.6 Å", "the potential has no spin, and was given Zn in place of Mn", "in the search, magnetic MnF₂ kept its bulk's structure throughout"], "other_endings": [], "bonding": "shortest distance across 2.00 Å (O–Mn, the film's atom first); contacts within 1.17 times their covalent radii and 0.7 Å of both atoms' shortest: O–Mn 8.4 per nm² at 2.00–2.35 Å, Hf–F 10.5 per nm² at 2.11–2.37 Å", "magnetism": ["bulk MnF₂ is antiferromagnetic, with 4.6 µB on Mn, which came lowest from 7 collinear starts in VASP's r²SCAN before it was relaxed, by 15 meV for each magnetic atom; longer and non-collinear orders weren't tried, and the real crystal's may differ", "in our DFT code's spheres, which differ from VASP's, its magnetic atoms nearest the interface have 4.1 µB on Mn, against 4.1 µB on Mn at the bare face; inside the slab they have 4.2 µB on Mn", "MnF₂'s cells are counted as magnetic ones, and its slab's moments needn't cancel", "with spins started as in the bulk, the joined cell has 0.0 µB, and its parts 0.0"], "moments_of_the_structures_atoms_bohr_magnetons": [-0.07, -4.18, -0.02, 0.02, 4.2, 0.03, -0.03, -4.2, -0.03, 0.03, 4.2, 0.03, -0.03, -4.2, -0.03, 0.03, 4.2, 0.02, -0.02, -4.18, -0.03, 0.04, 4.08, 0.03, -0.07, -4.18, -0.02, 0.02, 4.2, 0.03, -0.03, -4.2, -0.03, 0.03, 4.2, 0.03, -0.03, -4.2, -0.03, 0.03, 4.2, 0.03, -0.04, -4.18, -0.03, 0.03, 4.12, 0.05, -0.07, -4.18, -0.02, 0.02, 4.2, 0.03, -0.03, -4.2, -0.03, 0.03, 4.2, 0.03, -0.03, -4.2, -0.03, 0.03, 4.15, 0.03, -0.02, -4.19, -0.03, 0.04, 4.09, 0.04, 0.0, -0.0, -0.0, -0.0, 0.0, -0.0, -0.0, 0.0, -0.0, -0.0, 0.0, -0.0, -0.0, 0.0, 0.0, 0.0, 0.0, 0.0, 0.0, 0.01, 0.03, 0.0, -0.0, -0.0, -0.0, 0.0, -0.0, -0.0, 0.0, -0.0, -0.0, 0.0, -0.0, -0.0, 0.0, 0.0, 0.0, 0.0, 0.0, 0.0, 0.0, 0.03, 0.0, -0.0, -0.0, -0.0, 0.0, -0.0, -0.0, 0.0, -0.0, -0.0, 0.0, 0.0, -0.0, 0.0, 0.0, 0.0, 0.0, 0.0, 0.0, 0.01, 0.04, 0.0, -0.0, -0.0, -0.0, 0.0, -0.0, -0.0, 0.0, -0.0, -0.0, 0.0, -0.0, -0.0, 0.0, 0.0, 0.0, 0.0, 0.0, 0.0, 0.01, 0.02], "structure": {"cell_A": [[0.0, 4.835, 0.0], [-9.869, 0.0, 0.0], [0.0, 0.0, 51.84]], "symbols": "F Mn F F Mn F F Mn F F Mn F F Mn F F Mn F F Mn F F Mn F F Mn F F Mn F F Mn F F Mn F F Mn F F Mn F F Mn F F Mn F F Mn F F Mn F F Mn F F Mn F F Mn F F Mn F F Mn F F Mn F O Hf O O Hf O O Hf O O Hf O O Hf O O Hf O O Hf O O Hf O O Hf O O Hf O O Hf O O Hf O O Hf O O Hf O O Hf O O Hf O O Hf O O Hf O O Hf O O Hf O O Hf O O Hf O O Hf O O Hf O O Hf O O Hf O O Hf O O Hf O", "substrate_atoms": 72, "positions_from_the_learned_potential_A": [[-6.58, 1.47, 6.76], [-4.93, 2.42, 7.71], [-6.58, 3.37, 8.66], [-4.93, 0.95, 9.18], [-6.58, 4.84, 10.13], [-4.93, 3.89, 11.08], [-6.58, 1.47, 11.6], [-4.93, 2.42, 12.54], [-6.58, 3.37, 13.49], [-4.93, 0.95, 14.01], [-6.58, 4.84, 14.96], [-4.93, 3.89, 15.91], [-6.58, 1.47, 16.43], [-4.93, 2.42, 17.38], [-6.58, 3.37, 18.33], [-4.93, 0.95, 18.85], [-6.58, 0.0, 19.8], [-4.93, 3.89, 20.75], [-6.58, 1.47, 21.27], [-4.93, 2.42, 22.22], [-6.58, 3.37, 23.16], [-4.93, 0.95, 23.69], [-6.58, 0.0, 24.63], [-4.93, 3.89, 25.58], [-3.29, 1.47, 6.76], [-1.64, 2.42, 7.71], [-3.29, 3.37, 8.66], [-1.64, 0.95, 9.18], [-3.29, 4.84, 10.13], [-1.64, 3.89, 11.08], [-3.29, 1.47, 11.6], [-1.64, 2.42, 12.54], [-3.29, 3.37, 13.49], [-1.64, 0.95, 14.01], [-3.29, 4.84, 14.96], [-1.64, 3.89, 15.91], [-3.29, 1.47, 16.43], [-1.64, 2.42, 17.38], [-3.29, 3.37, 18.33], [-1.64, 0.95, 18.85], [-3.29, 0.0, 19.8], [-1.64, 3.89, 20.75], [-3.29, 1.47, 21.27], [-1.64, 2.42, 22.22], [-3.29, 3.37, 23.16], [-1.64, 0.95, 23.69], [-3.29, 0.0, 24.63], [-1.64, 3.89, 25.58], [0.0, 1.47, 6.76], [-8.22, 2.42, 7.71], [0.0, 3.37, 8.66], [-8.22, 0.95, 9.18], [0.0, 4.84, 10.13], [-8.22, 3.89, 11.08], [0.0, 1.47, 11.6], [-8.22, 2.42, 12.54], [0.0, 3.37, 13.49], [-8.22, 0.95, 14.01], [0.0, 4.84, 14.96], [-8.22, 3.89, 15.91], [0.0, 1.47, 16.43], [-8.22, 2.42, 17.38], [0.0, 3.37, 18.33], [-8.22, 0.95, 18.85], [0.0, 0.0, 19.8], [-8.22, 3.89, 20.75], [0.0, 1.47, 21.27], [-8.22, 2.42, 22.22], [0.0, 3.37, 23.16], [-8.22, 0.95, 23.69], [0.0, 0.0, 24.63], [-8.22, 3.89, 25.58], [-6.36, 0.05, 45.08], [-5.12, 1.26, 44.09], [-3.89, 0.05, 43.1], [-6.36, 0.05, 42.41], [-5.14, 3.66, 41.4], [-3.9, 0.02, 40.37], [-6.37, 0.02, 39.79], [-5.14, 1.24, 38.75], [-3.9, 0.03, 37.69], [-6.37, 0.03, 37.19], [-5.14, 3.65, 36.13], [-3.9, 0.03, 35.06], [-6.37, 0.03, 34.57], [-5.14, 1.24, 33.5], [-3.76, 0.23, 32.5], [-6.3, 4.73, 31.66], [-5.08, 3.73, 30.38], [-4.05, 0.5, 29.71], [-6.28, 4.59, 28.59], [-5.09, 1.33, 27.97], [-3.57, 0.57, 26.85], [-1.43, 0.05, 45.08], [-0.19, 1.26, 44.09], [-8.82, 0.05, 43.1], [-1.42, 0.05, 42.41], [-0.21, 3.66, 41.4], [-8.83, 0.02, 40.37], [-1.43, 0.02, 39.79], [-0.2, 1.24, 38.75], [-8.84, 0.03, 37.69], [-1.44, 0.03, 37.19], [-0.2, 3.65, 36.13], [-8.84, 0.03, 35.06], [-1.44, 0.03, 34.57], [-0.2, 1.24, 33.5], [-8.72, 0.13, 32.48], [-1.36, 4.79, 31.95], [-0.13, 3.73, 30.79], [-8.82, 0.22, 29.88], [-1.54, 4.73, 29.24], [-0.23, 1.3, 28.47], [-9.38, 4.83, 27.23], [-8.83, 2.47, 45.08], [-7.59, 3.67, 44.09], [-6.35, 2.47, 43.1], [-8.82, 2.47, 42.41], [-7.61, 1.24, 41.4], [-6.37, 2.44, 40.37], [-8.83, 2.44, 39.79], [-7.61, 3.66, 38.75], [-6.37, 2.45, 37.69], [-8.84, 2.45, 37.19], [-7.61, 1.24, 36.13], [-6.37, 2.44, 35.06], [-8.84, 2.44, 34.57], [-7.61, 3.66, 33.5], [-6.46, 2.32, 32.5], [-8.87, 2.53, 31.91], [-7.54, 1.33, 30.92], [-6.18, 2.18, 29.74], [-8.72, 2.66, 29.12], [-7.75, 3.64, 27.69], [-6.67, 2.08, 26.96], [-3.89, 2.47, 45.08], [-2.66, 3.67, 44.09], [-1.42, 2.47, 43.1], [-3.89, 2.47, 42.41], [-2.68, 1.24, 41.4], [-1.43, 2.44, 40.37], [-3.9, 2.44, 39.79], [-2.67, 3.66, 38.75], [-1.44, 2.45, 37.69], [-3.9, 2.45, 37.19], [-2.67, 1.24, 36.13], [-1.44, 2.44, 35.06], [-3.9, 2.44, 34.57], [-2.67, 3.66, 33.5], [-1.55, 2.33, 32.54], [-3.9, 2.69, 31.64], [-2.64, 1.21, 30.96], [-1.31, 2.33, 30.0], [-3.96, 2.95, 28.57], [-2.47, 3.87, 27.66], [-1.37, 2.28, 27.27]], "relaxed_positions_A": [[-6.58, 1.47, 6.76], [-4.93, 2.42, 7.71], [-6.58, 3.37, 8.66], [-4.93, 0.95, 9.18], [-6.58, 4.84, 10.13], [-4.93, 3.89, 11.08], [-6.58, 1.47, 11.6], [-4.93, 2.42, 12.54], [-6.58, 3.37, 13.49], [-4.93, 0.95, 14.01], [-6.58, 4.84, 14.96], [-4.93, 3.89, 15.91], [-6.58, 1.47, 16.43], [-4.93, 2.42, 17.38], [-6.58, 3.37, 18.33], [-4.93, 0.95, 18.85], [-6.58, 0.0, 19.8], [-4.9, 3.92, 20.83], [-6.41, 1.5, 21.22], [-4.79, 2.5, 22.32], [-6.52, 2.95, 23.36], [-4.62, 1.06, 23.91], [-6.59, 1.24, 24.69], [-6.29, 4.32, 25.88], [-3.29, 1.47, 6.76], [-1.64, 2.42, 7.71], [-3.29, 3.37, 8.66], [-1.64, 0.95, 9.18], [-3.29, 4.84, 10.13], [-1.64, 3.89, 11.08], [-3.29, 1.47, 11.6], [-1.64, 2.42, 12.54], [-3.29, 3.37, 13.49], [-1.64, 0.95, 14.01], [-3.29, 4.84, 14.96], [-1.64, 3.89, 15.91], [-3.29, 1.47, 16.43], [-1.64, 2.42, 17.38], [-3.29, 3.37, 18.33], [-1.64, 0.95, 18.85], [-3.29, 0.0, 19.8], [-1.66, 3.87, 20.77], [-3.24, 1.48, 21.34], [-1.59, 2.38, 22.26], [-3.09, 3.42, 23.42], [-1.29, 0.83, 23.71], [-2.91, 0.25, 24.88], [-1.26, 4.0, 26.0], [0.0, 1.47, 6.76], [-8.22, 2.42, 7.71], [0.0, 3.37, 8.66], [-8.22, 0.95, 9.18], [0.0, 4.84, 10.13], [-8.22, 3.89, 11.08], [0.0, 1.47, 11.6], [-8.22, 2.42, 12.54], [0.0, 3.37, 13.49], [-8.22, 0.95, 14.01], [0.0, 4.84, 14.96], [-8.22, 3.89, 15.91], [0.0, 1.47, 16.43], [-8.22, 2.42, 17.38], [0.0, 3.37, 18.33], [-8.22, 0.95, 18.85], [0.0, 0.0, 19.8], [-8.19, 3.87, 20.73], [0.03, 1.47, 21.21], [-8.14, 2.33, 22.11], [0.09, 3.29, 23.03], [-8.07, 0.62, 23.4], [0.35, -0.31, 24.6], [-8.48, 2.53, 25.26], [-6.32, -0.71, 44.44], [-5.08, 0.5, 43.44], [-3.84, -0.71, 42.46], [-6.31, -0.71, 41.77], [-5.1, 2.9, 40.76], [-3.86, -0.73, 39.73], [-6.32, -0.74, 39.15], [-5.1, 0.48, 38.11], [-3.86, -0.73, 37.04], [-6.33, -0.73, 36.55], [-5.1, 2.89, 35.48], [-3.86, -0.73, 34.42], [-6.33, -0.73, 33.92], [-5.1, 0.48, 32.86], [-3.72, -0.57, 31.86], [-6.23, 4.05, 31.3], [-5.16, 2.85, 30.07], [-4.06, -0.51, 29.23], [-6.55, 4.02, 28.57], [-5.26, 0.46, 27.63], [-3.83, -0.51, 26.52], [-1.38, -0.71, 44.44], [-0.15, 0.5, 43.44], [-8.78, -0.71, 42.46], [-1.38, -0.71, 41.77], [-0.17, 2.9, 40.76], [-8.79, -0.73, 39.73], [-1.39, -0.74, 39.15], [-0.16, 0.48, 38.11], [-8.8, -0.73, 37.04], [-1.39, -0.73, 36.55], [-0.16, 2.89, 35.48], [-8.79, -0.73, 34.42], [-1.39, -0.73, 33.92], [-0.16, 0.48, 32.86], [-8.68, -0.6, 31.84], [-1.31, 4.09, 31.28], [-0.13, 3.02, 30.06], [-9.07, -0.19, 29.25], [-1.56, 4.22, 28.65], [-0.37, 0.68, 27.6], [-8.74, 4.81, 26.48], [-8.79, 1.71, 44.44], [-7.55, 2.92, 43.44], [-6.31, 1.71, 42.46], [-8.78, 1.71, 41.77], [-7.57, 0.48, 40.76], [-6.32, 1.68, 39.73], [-8.79, 1.68, 39.15], [-7.56, 2.9, 38.11], [-6.33, 1.69, 37.04], [-8.8, 1.69, 36.55], [-7.56, 0.48, 35.48], [-6.33, 1.68, 34.42], [-8.79, 1.69, 33.92], [-7.56, 2.9, 32.86], [-6.36, 1.64, 31.81], [-8.75, 1.87, 31.14], [-7.52, 0.44, 30.33], [-6.41, 1.59, 29.17], [-9.12, 2.29, 28.15], [-7.67, 3.15, 27.1], [-6.2, 1.87, 26.54], [-3.85, 1.71, 44.44], [-2.61, 2.92, 43.44], [-1.38, 1.71, 42.46], [-3.85, 1.71, 41.77], [-2.63, 0.48, 40.76], [-1.39, 1.68, 39.73], [-3.86, 1.68, 39.15], [-2.63, 2.9, 38.11], [-1.39, 1.69, 37.04], [-3.86, 1.69, 36.55], [-2.63, 0.48, 35.48], [-1.39, 1.68, 34.42], [-3.86, 1.69, 33.92], [-2.63, 2.9, 32.86], [-1.41, 1.66, 31.81], [-3.86, 1.83, 31.2], [-2.6, 0.48, 30.31], [-1.51, 1.81, 29.18], [-4.05, 1.91, 28.4], [-2.68, 3.02, 27.52], [-1.83, 1.57, 26.49]], "largest_force_eV_per_A": 0.254}, "notes_on_the_results": {"warnings": ["In the slab of HfO₂, the elements' potentials have shifted from the bulk's by amounts that differ by 0.46 eV, and their mean places its edges.", "The joined cell has rearranged, moving an atom of F in MnF₂ by 1.5 Å, and another search could end elsewhere.", "The crystals have begun to react or mix, and the values include that. These atoms have lost at least half of their shortest bonds to their own crystal, and are bonded to the other: 1 F of MnF₂ (from Mn to Hf).", "Relaxation hadn't settled in the joined cell (0.25 eV/Å)."]}, "run_times": ["structure search with the learned potential PET-MAD and D3 (156 atoms): 355 s on 16 vCPUs (AMD EPYC).", "r²SCAN+rVV10 potentials and edges of a bulk crystal in our DFT code, 2 runs (6 atoms): 4 to 6 s each on 16 vCPUs (AMD EPYC).", "HSE06 band edges of a bulk crystal in our DFT code, 2 runs (6 atoms): 7 to 20 s each on 16 vCPUs (AMD EPYC, Intel Xeon).", "r²SCAN+rVV10 relaxation of a slab in our DFT code, 5 runs (72 to 156 atoms): 101 to 3,554 s each on 16 vCPUs (AMD EPYC, Intel Xeon).", "r²SCAN+rVV10 single point of a slab in our DFT code, 3 runs (72 to 156 atoms): 53 to 426 s each on 16 vCPUs (AMD EPYC)."]}